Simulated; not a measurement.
{"property": "how strain changes a point defect's energies", "host": "β-Ga2O3", "formula": "Ga2O3", "defect": "Zr on a site of Ga", "symbol": "Zr_Ga", "method": "Plane-wave PAW DFT, in a supercell of 170 sites with one k-point away from Γ, Gaussian smearing of 0.01 eV and no symmetry, at 0 K and without vibrations, dispersion or spin–orbit coupling. Each charge starts from its own lowest site, structure and spin, which a search of many sites, rebonded shapes and random moves had found in r²SCAN and HSE06, without strain and with an older build. HSE06 relaxed the atoms to 0.005 eV/Å without strain, and to 0.01 at each strain of the series. DD-r²SCAN and r²SCAN each moved the atoms again, without strain. Each method has its own lattice and elastic constants, and its cutoff's middle is 510 eV in HSE06, 570 eV in DD-r²SCAN and 570 eV in r²SCAN. DD-r²SCAN is a dielectric-dependent global hybrid on r²SCAN, whose 26.5% of exact exchange is the inverse of r²SCAN's optical permittivity. G₀W₀ gives only the slope of the host's gap, on r²SCAN's orbitals and lattice and among 4×2×2 k-points, and warned that its gap or screening isn't converged. Each relaxed cell was searched for lower electronic states. A strained one starts from the unstrained structure and magnetic order, so another form may come lower under strain. Dipoles come from the stress less the perfect supercell's, averaged over the defect's own symmetry. Charged formation energies have Kumagai and Oba's correction, with r²SCAN's static permittivity and its slope in the strain. Their dipoles take the band edge's own slope, in place of the program's estimated offset.", "known_error": "Against measurements, and as a share of their mean size, HSE06 missed the volumes of 12 dopants in Si, Ge, GaAs and diamond by 20% on average, the pressure shifts of 16 levels in Si, Ge, GaAs and InP by 19%, and the traceless dipoles of 6 defects in Si and diamond by 26%, with every clear sign right. Most of those levels' shifts are largely the band's own. No other host was checked, and so no oxide or nitride.", "definitions": "Strain and stress are positive in tension. The conventional cell's a lies along x and its b in the plane of x and y, and tensors are listed as xx, yy, zz, yz, xz and xy. The elastic dipole is minus the formation energy's slope in the strain, with the atoms' chemical potentials fixed. The relaxation volume is that energy's slope in the pressure, where 1 Å³ is 6.24 meV/GPa. It's the crystal's change of volume at a fixed number of sites. An atom's listed neighbours are only its nearest, and may leave out bonds that are over about a tenth longer. A charged defect's values depend on where its electrons go, and have the Fermi level tied to the valence band's top unless they name the conduction band. Where a strain splits either edge, dipoles and slopes take its mean, while the series takes the highest valence state and the lowest conduction one. Under biaxial strain the crystal is a film on the named plane with a free face, and under uniaxial stress a bar along the named direction with free sides, both by linear elasticity. The values hold only for the printed form and its copies under the host's symmetry. Any form on an unlike site or along an unlike bond wasn't strained, though it can lie close in energy and have slopes of the other sign.", "notes": [], "host_crystal": {"space_group": "C2/m", "a_b_c_Å": {"HSE06": [12.279, 3.042, 5.808], "DD-r²SCAN": [12.163, 3.017, 5.77], "r²SCAN": [12.256, 3.04, 5.809]}, "β_in_HSE06_degrees": 103.8, "volume_per_atom_Å3": {"HSE06": 10.53, "DD-r²SCAN": 10.28, "r²SCAN": 10.51}, "bulk_modulus_GPa": {"HSE06": 181, "DD-r²SCAN": 197, "r²SCAN": 181}, "elastic_constants_in_HSE06_GPa": {"C11": 246, "C12": 127, "C13": 135, "C15": -19, "C22": 357, "C23": 81, "C25": 14, "C33": 358, "C35": 8, "C44": 52, "C46": 18, "C55": 76, "C66": 99}, "band_gap_eV": {"HSE06": 4.19, "DD-r²SCAN": 5.74, "r²SCAN": 3.02}, "gap_under_pressure_meV_per_GPa": {"HSE06": 46.3, "DD-r²SCAN": 44.7, "r²SCAN": 45.0, "G₀W₀": 53.8}, "dipole_to_add_per_unit_charge_for_the_conduction_band_in_HSE06_eV": [8.4, 7.8, 9.0, 0.0, -0.6, 0.0]}, "states": [{"charge": 1, "net_spin_μB": 0, "structure_in_HSE06": {"point_group_within_0.1_Å": "m", "in_words": "One Zr has 6 O at 2.02 to 2.17 Å, and lies on a site of Ga, which in the perfect crystal has 6 neighbours at a mean 2.00 Å.", "nearest_atoms_Å": ["Zr 0.00 0.00 0.00", "O 0.35 1.62 -1.15", "O 0.35 -1.62 -1.15", "O -2.02 0.00 -0.28", "O 1.98 0.00 0.76", "O -0.15 -1.55 1.51", "O -0.15 1.55 1.51"]}, "Bader_charges_and_volumes_in_HSE06": "Zr +2.75 e and 9.7 Å³; the perfect host's Ga +2.01 e and 7.7 Å³; the perfect host's O -1.34 e and 12.4 Å³", "elastic_dipole_eV": {"HSE06": [8.4, 10.9, 9.3, 0.0, 0.4, 0.0], "DD-r²SCAN": [9.4, 12.4, 10.3, 0.0, 0.4, 0.0], "r²SCAN": [8.2, 11.1, 9.3, 0.0, 0.1, 0.0]}, "relaxation_volume_Å3": {"HSE06": 8.3, "DD-r²SCAN": 8.5, "r²SCAN": 8.3}, "relaxation_volume_with_the_Fermi_level_at_the_conduction_band_Å3": {"HSE06": 15.7, "DD-r²SCAN": 15.7, "r²SCAN": 15.5}, "slopes_of_the_formation_energy": {"meV_per_%_of_biaxial_strain": {"(0 0 1)": {"HSE06": -137, "DD-r²SCAN": -154, "r²SCAN": -136}}, "meV_per_%_of_strain_under_uniaxial_stress": {"[1 0 0]": {"HSE06": -23, "DD-r²SCAN": -27, "r²SCAN": -20}}}}], "agreement_of_the_methods": "Each of the defect's volumes and slopes has 3 methods. Of the 4 that aren't close to zero, they agree on every sign, and their range is a median 8% of the largest size.", "series_in_HSE06": {"hydrostatic_pressure": {"volume_change_%": [-1.5, 0.0, 1.5], "pressure_GPa": [2.8, 0.0, -2.63], "band_gap_eV": [4.316, 4.19, 4.065], "charge_+1": {"change_in_formation_energy_meV": [143, 0, -139], "the_same_at_the_conduction_band_meV": [268, 0, -265], "mean_distance_from_Zr_to_its_6_nearest_O_Å": [2.082, 2.088, 2.094]}}, "biaxial_strain_on_(0 0 1)": {"strain_%": [-2.0, -1.0, 0.0, 1.0, 2.0], "stress_GPa": [-7.17, -3.62, 0.0, 3.62, 7.17], "volume_change_per_unit_strain": 1.39, "band_gap_eV": [4.386, 4.293, 4.19, 4.038, 3.861], "rise_of_the_valence_top_beyond_its_mean_slope_meV": [-2, -1, 0, 41, 98], "charge_+1": {"change_in_formation_energy_meV": [269, 136, 0, -95, -171], "the_same_at_the_conduction_band_meV": [464, 239, 0, -247, -500], "mean_distance_from_Zr_to_its_6_nearest_O_Å": [2.074, 2.081, 2.088, 2.095, 2.102]}}, "uniaxial_stress_along_[1 0 0]": {"strain_%": [-1.0, 0.0, 1.0], "stress_GPa": [-1.6, 0.0, 1.59], "volume_change_per_unit_strain": 0.39, "band_gap_eV": [4.221, 4.19, 4.157], "charge_+1": {"change_in_formation_energy_meV": [22, 0, -20], "the_same_at_the_conduction_band_meV": [53, 0, -53], "mean_distance_from_Zr_to_its_6_nearest_O_Å": [2.086, 2.088, 2.089]}}}, "run_times": ["HSE06 relaxation and search for lower states of the perfect supercell, in the DFT code (170 atoms): 29 s on one H200.", "HSE06 relaxation and search for lower states, in the DFT code (170 atoms): 27 s on one H200.", "HSE06 relaxations and searches for lower states under strain of the perfect supercell, in the DFT code, 2 runs (170 atoms): 53 to 57 s each on one H200.", "HSE06 relaxations and searches for lower states under strain of the perfect supercell, in the DFT code (170 atoms): 91 s on one H100.", "HSE06 relaxations and searches for lower states under strain, in the DFT code (170 atoms): 166 s on one H200.", "DD-r²SCAN relaxation and search for lower states of the perfect supercell, in the DFT code (170 atoms): 42 s on one H200.", "DD-r²SCAN relaxation and search for lower states, in the DFT code (170 atoms): 42 s on one H200.", "r²SCAN relaxation and search for lower states of the perfect supercell, in the DFT code (170 atoms): 139 s on 8 vCPUs (AMD EPYC).", "r²SCAN relaxation and search for lower states, in the DFT code (170 atoms): 202 s on 8 vCPUs (AMD EPYC)."]}